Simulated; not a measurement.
{"series": "Single impacts of Ar on a rearranged form of amorphous SiO₂ with F, along the normal, aimed at a point 0.1 Å from the middle of the widest gap between the top atoms", "what_changes": "the impact's energy", "about": "These values are gathered from the members' own records, and the series may have further members that aren't given here. A pair of members is compared in the methods that have both. The methods disagree on it if two put it in opposite orders, each by more than any stated margin, and it's otherwise too close to tell if one is within that margin. Signs are counted likewise. A percentage is null where the mean size is within the margin. Agreement between methods doesn't show that they're right.", "quantities": [{"quantity": "the share of its energy that the projectile takes away, in %", "methods_and_checks": ["Each value is from one trajectory of a neutral atom into a slab at rest, by Born–Oppenheimer dynamics in VASP in the functional that is named. It hasn't been checked against measurements. The periodic cells are small, which can change what leaves and the damage. Such cells were tested against much larger ones with Ar, on a learned potential. Where either cell lost an atom off its top, both lost as many in about 70%. The counts of broken bonds differed by 28% of their mean. Bonds are judged by distance."], "members": [{"member": "15 eV", "note": "In r²SCAN: The Ar is reflected, and keeps 0.40 eV (2.6% of its energy). Nothing else leaves within 621 fs. No bond is left broken or new. Its own record lists a doubt.", "r²SCAN": 2.6}, {"member": "25 eV", "note": "In r²SCAN: The Ar is reflected, and keeps 0.55 eV (2.2% of its energy). Nothing else leaves within 554 fs. Once relaxed, atoms of the slab that have moved by over 1 Å: 1 Si and 2 O (the deepest began 6.3 Å beneath the host's top), of which 1 took a like atom's place. The furthest move is 1.94 Å. Bonds between its remaining atoms that are broken: 2 Si–O. New ones: 2 Si–O (1.59 to 1.86 Å). Its own record lists a doubt.", "r²SCAN": 2.2}, {"member": "35 eV", "note": "In r²SCAN: The Ar is reflected, and keeps 1.53 eV (4.4% of its energy). Nothing else leaves within 489 fs. No bond is left broken or new. Its own record lists a doubt.", "r²SCAN": 4.4}, {"member": "50 eV", "note": "In r²SCAN: The Ar is still trapped at the end, and once relaxed lies 5.8 Å beneath the host's top, 2.42 Å from the nearest O. Nothing leaves within 553 fs. Once relaxed, the slab's remaining atoms are within 0.9 Å of their places, and no bond between them is broken or new. Its own record lists a doubt.", "r²SCAN": 0.0}, {"member": "75 eV", "note": "In r²SCAN: The Ar goes right through the slab, and keeps 4.83 eV (6.4% of its energy). Nothing else leaves within 332 fs. The impact reaches the slab's back, so the slab wasn't relaxed. Its own record lists a doubt."}]}, {"quantity": "the projectile's greatest depth beneath the host's highest atom, in Å", "methods_and_checks": ["Each value is from one trajectory of a neutral atom into a slab at rest, by Born–Oppenheimer dynamics in VASP in the functional that is named. It hasn't been checked against measurements."], "members": [{"member": "15 eV", "note": "Its own record lists a doubt.", "r²SCAN": 2.46}, {"member": "25 eV", "note": "Its own record lists a doubt.", "r²SCAN": 2.98}, {"member": "35 eV", "note": "Its own record lists a doubt.", "r²SCAN": 4.04}, {"member": "50 eV", "note": "Its own record lists a doubt.", "r²SCAN": 6.67}, {"member": "75 eV", "note": "It goes right through the slab. Its own record lists a doubt."}]}, {"quantity": "the greatest kinetic energy of any of the slab's atoms, in eV", "methods_and_checks": ["Each value is from one trajectory of a neutral atom into a slab at rest, by Born–Oppenheimer dynamics in VASP in the functional that is named. It hasn't been checked against measurements."], "members": [{"member": "15 eV", "note": "Its own record lists a doubt.", "r²SCAN": 2.4}, {"member": "25 eV", "note": "Its own record lists a doubt.", "r²SCAN": 5.77}, {"member": "35 eV", "note": "Its own record lists a doubt.", "r²SCAN": 8.71}, {"member": "50 eV", "note": "Its own record lists a doubt.", "r²SCAN": 10.28}, {"member": "75 eV", "note": "Its own record lists a doubt.", "r²SCAN": 8.91}]}, {"quantity": "the potential energy at the step with the greatest force on the projectile, in eV", "methods_and_checks": ["Single points in VASP on structures from one r²SCAN trajectory for each member, counted from the slab at rest and the projectile far away. All the methods share those structures, and what an impact leaves is partly chance, so their agreement doesn't make a jump between members a trend. No such energy has been checked against a measurement."], "members": [{"member": "15 eV", "note": "Its own record lists a doubt.", "r²SCAN": 7.77, "r²SCAN+rVV10": 7.52, "PBEsol": 7.24, "RPBE": 8.25, "HSE06": 7.87}, {"member": "25 eV", "note": "Its own record lists a doubt.", "r²SCAN": 12.65, "r²SCAN+rVV10": 12.4, "PBEsol": 11.79, "RPBE": 12.96}, {"member": "35 eV", "note": "Its own record lists a doubt.", "r²SCAN": 17.03, "r²SCAN+rVV10": 16.78, "PBEsol": 15.96, "RPBE": 17.3}, {"member": "50 eV", "note": "Its own record lists a doubt.", "r²SCAN": 20.74, "r²SCAN+rVV10": 20.49, "PBEsol": 19.52, "RPBE": 21.0}, {"member": "75 eV", "note": "Its own record lists a doubt.", "r²SCAN": 22.4, "r²SCAN+rVV10": 22.16, "PBEsol": 21.08, "RPBE": 22.68}], "agreement": {"margin": 0.2, "all methods": {"on_each_member's_sign": {"agree": 5, "disagree": 0}, "on_each_pair's_order": {"agree": 10, "disagree": 0}}, "r²SCAN+rVV10 against r²SCAN": {"on_each_member's_sign": {"agree": 5, "disagree": 0}, "on_each_pair's_order": {"agree": 10, "disagree": 0}, "mean_difference": -0.248, "mean_absolute_difference_as_percent_of_the_mean_size": 1.5, "mean_absolute_difference_in_changes_between_members_as_percent_of_their_mean_size": 0.1}, "PBEsol against r²SCAN": {"on_each_member's_sign": {"agree": 5, "disagree": 0}, "on_each_pair's_order": {"agree": 10, "disagree": 0}, "mean_difference": -1.0, "mean_absolute_difference_as_percent_of_the_mean_size": 6.2, "mean_absolute_difference_in_changes_between_members_as_percent_of_their_mean_size": 5.2}, "RPBE against r²SCAN": {"on_each_member's_sign": {"agree": 5, "disagree": 0}, "on_each_pair's_order": {"agree": 10, "disagree": 0}, "mean_difference": 0.32, "mean_absolute_difference_as_percent_of_the_mean_size": 2.0, "mean_absolute_difference_in_changes_between_members_as_percent_of_their_mean_size": 1.3}}}, {"quantity": "the lasting energy of the relaxed slab and of all that left it, in eV", "methods_and_checks": ["Single points in VASP on structures from one r²SCAN trajectory for each member, counted from the slab at rest and the projectile far away. All the methods share those structures, and what an impact leaves is partly chance, so their agreement doesn't make a jump between members a trend. No such energy has been checked against a measurement. The periodic cells are small, which can change what leaves and the damage. Such cells were tested against much larger ones with Ar, on a learned potential. Where either cell lost an atom off its top, both lost as many in about 70%. The counts of broken bonds differed by 28% of their mean. Bonds are judged by distance."], "members": [{"member": "15 eV", "note": "No bond is left broken or new. Its own record lists a doubt."}, {"member": "25 eV", "note": "Its own record lists a doubt.", "r²SCAN": 4.83, "r²SCAN+rVV10": 4.9, "PBEsol": 4.55, "RPBE": 4.25}, {"member": "35 eV", "note": "No bond is left broken or new. Its own record lists a doubt."}, {"member": "50 eV", "note": "Its own record lists a doubt.", "r²SCAN": 3.67, "r²SCAN+rVV10": 3.54, "PBEsol": 3.31, "RPBE": 4.06}, {"member": "75 eV", "note": "The impact reaches the slab's back, so the slab wasn't relaxed. Its own record lists a doubt."}], "agreement": {"margin": 0.3, "all methods": {"on_each_member's_sign": {"agree": 2, "disagree": 0}, "on_each_pair's_order": {"agree": 0, "disagree": 0, "too_close_to_tell": 1}}, "r²SCAN+rVV10 against r²SCAN": {"on_each_member's_sign": {"agree": 2, "disagree": 0}, "on_each_pair's_order": {"agree": 1, "disagree": 0}, "mean_difference": -0.03, "mean_absolute_difference_as_percent_of_the_mean_size": 2.4, "mean_absolute_difference_in_changes_between_members_as_percent_of_their_mean_size": 17.2}, "PBEsol against r²SCAN": {"on_each_member's_sign": {"agree": 2, "disagree": 0}, "on_each_pair's_order": {"agree": 1, "disagree": 0}, "mean_difference": -0.32, "mean_absolute_difference_as_percent_of_the_mean_size": 7.5, "mean_absolute_difference_in_changes_between_members_as_percent_of_their_mean_size": 6.9}, "RPBE against r²SCAN": {"on_each_member's_sign": {"agree": 2, "disagree": 0}, "on_each_pair's_order": {"agree": 0, "disagree": 0, "too_close_to_tell": 1}, "mean_difference": -0.095, "mean_absolute_difference_as_percent_of_the_mean_size": 11.4, "mean_absolute_difference_in_changes_between_members_as_percent_of_their_mean_size": 83.6}}}]}